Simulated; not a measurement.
{"property": "how strain changes a point defect's energies", "host": "rutile GeO2", "formula": "GeO2", "defect": "N on a site of O paired with an interstitial H", "symbol": "N_O–H_i", "method": "Plane-wave PAW DFT, in a supercell of 144 sites with one k-point away from Γ, Gaussian smearing of 0.01 eV and no symmetry, at 0 K and without vibrations, dispersion or spin–orbit coupling. Each charge starts from its own lowest site, structure and spin, which a search of many sites, rebonded shapes and random moves had found in r²SCAN and HSE06, without strain and with an older build. HSE06 relaxed the atoms to 0.005 eV/Å without strain, and to 0.01 at each strain of the series. DD-r²SCAN and r²SCAN each moved the atoms again, without strain. Each method has its own lattice and elastic constants, and its cutoff's middle is 510 eV in HSE06, 570 eV in DD-r²SCAN and 570 eV in r²SCAN. DD-r²SCAN is a dielectric-dependent global hybrid on r²SCAN, whose 24.9% of exact exchange is the inverse of r²SCAN's optical permittivity. G₀W₀ gives only the slope of the host's gap, on r²SCAN's orbitals and lattice and among 4×4×4 k-points, and warned that its gap or screening isn't converged. Each relaxed cell was searched for lower electronic states, with an open shell's net spin held. A strained one starts from the unstrained structure and magnetic order, so another form may come lower under strain. Dipoles come from the stress less the perfect supercell's, averaged over the defect's own symmetry. Charged formation energies have Kumagai and Oba's correction, with r²SCAN's static permittivity and its slope in the strain. Their dipoles take the band edge's own slope, in place of the program's estimated offset.", "known_error": "Against measurements, and as a share of their mean size, HSE06 missed the volumes of 12 dopants in Si, Ge, GaAs and diamond by 20% on average, the pressure shifts of 16 levels in Si, Ge, GaAs and InP by 19%, and the traceless dipoles of 6 defects in Si and diamond by 26%, with every clear sign right. Most of those levels' shifts are largely the band's own. No other host was checked, and so no oxide or nitride.", "definitions": "Strain and stress are positive in tension. The conventional cell's a lies along x and its b in the plane of x and y, and tensors are listed as xx, yy, zz, yz, xz and xy. The elastic dipole is minus the formation energy's slope in the strain, with the atoms' chemical potentials fixed. The relaxation volume is that energy's slope in the pressure, where 1 Å³ is 6.24 meV/GPa. It's the crystal's change of volume at a fixed number of sites. An atom's listed neighbours are only its nearest, and may leave out bonds that are over about a tenth longer. A charged defect's values depend on where its electrons go, and have the Fermi level tied to the valence band's top unless they name the conduction band. Where a strain splits either edge, dipoles and slopes take its mean, while the series takes the highest valence state and the lowest conduction one. Under biaxial strain the crystal is a film on the named plane with a free face, and under uniaxial stress a bar along the named direction with free sides, both by linear elasticity. Slopes are for the printed orientation under each equivalent plane or direction. The series takes at each sign the one that lowers the energy most, as if the defect could turn. Each charge is oriented and turned by itself, so the difference of two charges' printed slopes needn't be a level's. The values hold only for the printed form and its copies under the host's symmetry. Any form on an unlike site or along an unlike bond wasn't strained, though it can lie close in energy and have slopes of the other sign.", "notes": ["By the search it can also take the charge +4 and +6, at which it wasn't strained.", "All the methods share a supercell and k-point that needn't have the host's symmetry. Where an unpaired electron has nearly equal orbitals to choose from, that can pick one or turn the dipole."], "host_crystal": {"space_group": "P4_2/mnm", "a_b_c_Å": {"HSE06": [4.408, 4.408, 2.861], "DD-r²SCAN": [4.369, 4.369, 2.844], "r²SCAN": [4.412, 4.412, 2.87]}, "volume_per_atom_Å3": {"HSE06": 9.27, "DD-r²SCAN": 9.05, "r²SCAN": 9.31}, "bulk_modulus_GPa": {"HSE06": 244, "DD-r²SCAN": 274, "r²SCAN": 241}, "elastic_constants_in_HSE06_GPa": {"C11": 330, "C12": 179, "C13": 183, "C33": 603, "C44": 158, "C66": 261}, "band_gap_eV": {"HSE06": 3.85, "DD-r²SCAN": 5.43, "r²SCAN": 2.5}, "gap_under_pressure_meV_per_GPa": {"HSE06": 52.8, "DD-r²SCAN": 52.1, "r²SCAN": 51.4, "G₀W₀": 64.3}, "dipole_to_add_per_unit_charge_for_the_conduction_band_in_HSE06_eV": [11.6, 11.6, 20.1, 0.0, 0.0, 0.0]}, "states": [{"charge": 1, "net_spin_μB": 1, "structure_in_HSE06": {"point_group_within_0.04_Å": "m", "in_words": "One N has 3 Ge at 1.90 to 1.94 Å, and lies on a site of O, which in the perfect crystal has 3 neighbours at a mean 1.88 Å. One H lies between the sites, with 1 O at 0.98 Å. The largest moments, in μB, are 0.78 on N.", "nearest_atoms_Å": ["N 0.51 -1.33 0.00", "H -0.50 1.33 0.00", "O -1.12 0.57 0.00", "Ge -0.30 -0.52 -1.51", "Ge -0.30 -0.52 1.51", "Ge 1.89 -2.70 0.00"]}, "Bader_charges_and_volumes_in_HSE06": "N -1.13 e and 11.3 Å³; H +0.64 e and 1.2 Å³; the perfect host's Ge +2.64 e and 5.9 Å³; the perfect host's O -1.32 e and 11.0 Å³", "elastic_dipole_eV": {"HSE06": [10.3, 5.0, 8.8, 0.0, 0.0, -6.1], "DD-r²SCAN": [11.1, 5.4, 9.4, 0.0, 0.0, -6.5], "r²SCAN": [10.3, 4.7, 8.6, 0.0, 0.0, -5.8]}, "relaxation_volume_Å3": {"HSE06": 5.1, "DD-r²SCAN": 4.9, "r²SCAN": 5.1}, "relaxation_volume_with_the_Fermi_level_at_the_conduction_band_Å3": {"HSE06": 13.6, "DD-r²SCAN": 13.3, "r²SCAN": 13.3}, "slopes_of_the_formation_energy": {"meV_per_%_of_biaxial_strain": {"(0 0 1)": {"HSE06": -99, "DD-r²SCAN": -107, "r²SCAN": -98}}, "meV_per_%_of_strain_under_uniaxial_stress": {"[1 0 0]": {"HSE06": -65, "DD-r²SCAN": -70, "r²SCAN": -67}, "[0 1 0]": {"HSE06": 11, "DD-r²SCAN": 13, "r²SCAN": 15}}}}, {"charge": 0, "net_spin_μB": 0, "structure_in_HSE06": {"point_group_within_0.1_Å": "m", "in_words": "One N has 1 H at 1.02 Å and 3 Ge at 1.91 to 1.93 Å, and lies 0.16 Å from a site of O, which in the perfect crystal has 3 neighbours at a mean 1.88 Å. One H lies between the sites, with 1 N at 1.02 Å.", "nearest_atoms_Å": ["N -0.32 0.39 0.00", "H 0.32 -0.39 0.00", "Ge 0.44 1.39 1.44", "Ge 0.44 1.39 -1.44", "Ge -1.83 -0.82 0.00"]}, "Bader_charges_and_volumes_in_HSE06": "N -1.49 e and 10.7 Å³; H +0.42 e and 1.8 Å³", "elastic_dipole_eV": {"HSE06": [7.6, 2.7, 5.3, 0.0, 0.0, 0.5], "DD-r²SCAN": [8.3, 3.2, 5.6, 0.0, 0.0, 0.6], "r²SCAN": [7.8, 2.7, 5.2, 0.0, 0.0, 0.5]}, "relaxation_volume_Å3": {"HSE06": 3.4, "DD-r²SCAN": 3.3, "r²SCAN": 3.5}, "slopes_of_the_formation_energy": {"meV_per_%_of_biaxial_strain": {"(0 0 1)": {"HSE06": -71, "DD-r²SCAN": -80, "r²SCAN": -72}}, "meV_per_%_of_strain_under_uniaxial_stress": {"[1 0 0]": {"HSE06": -55, "DD-r²SCAN": -59, "r²SCAN": -56}, "[0 1 0]": {"HSE06": 16, "DD-r²SCAN": 17, "r²SCAN": 18}}}}], "levels": [{"transition": "(+1/0)", "notes": ["In r²SCAN it lies outside the gap."], "above_the_valence_band_eV": {"HSE06": 0.39, "DD-r²SCAN": 1.05, "r²SCAN": -0.44}, "growth_of_its_distance_from_the_valence_band_meV_per_GPa": {"HSE06": -11, "DD-r²SCAN": -10, "r²SCAN": -10}, "growth_of_its_distance_from_the_conduction_band_meV_per_GPa": {"HSE06": 64, "DD-r²SCAN": 62, "r²SCAN": 62}}], "agreement_of_the_methods": "Each of the defect's volumes and slopes has 3 methods. Of the 11 that aren't close to zero, they agree on every sign, and their range is a median 7% of the largest size. They agree on the order of the charges' volumes.", "series_in_HSE06": {"hydrostatic_pressure": {"volume_change_%": [-1.5, 0.0, 1.5], "pressure_GPa": [3.84, 0.0, -3.49], "band_gap_eV": [4.052, 3.854, 3.665], "charge_+1": {"change_in_formation_energy_meV": [117, 0, -115], "the_same_at_the_conduction_band_meV": [315, 0, -303], "mean_distance_from_N_to_its_3_nearest_Ge_Å": [1.904, 1.914, 1.923], "mean_distance_from_H_to_its_1_nearest_O_Å": [0.983, 0.982, 0.981]}, "charge_0": {"change_in_formation_energy_meV": [79, 0, -76], "mean_distance_from_N_to_its_1_nearest_H_Å": [1.016, 1.016, 1.017], "mean_distance_from_H_to_its_1_nearest_N_Å": [1.016, 1.016, 1.017]}, "(+1/0)_above_the_valence_band_eV": [0.353, 0.43]}, "biaxial_strain_on_(0 0 1)": {"strain_%": [-2.0, -1.0, 0.0, 1.0, 2.0], "stress_GPa": [-8.97, -4.23, 0.0, 3.73, 6.98], "volume_change_per_unit_strain": 1.39, "band_gap_eV": [4.126, 3.977, 3.854, 3.756, 3.685], "rise_of_the_valence_top_beyond_its_mean_slope_meV": [-15, -4, 0, -4, -15], "charge_+1": {"change_in_formation_energy_meV": [195, 97, 0, -96, -193], "the_same_at_the_conduction_band_meV": [467, 220, 0, -194, -362], "mean_distance_from_N_to_its_3_nearest_Ge_Å": [1.9, 1.907, 1.914, 1.92, 1.927], "mean_distance_from_H_to_its_1_nearest_O_Å": [0.985, 0.984, 0.982, 0.981, 0.98]}, "charge_0": {"change_in_formation_energy_meV": [157, 75, 0, -67, -127], "mean_distance_from_N_to_its_1_nearest_H_Å": [1.015, 1.016, 1.016, 1.017, 1.017], "mean_distance_from_H_to_its_1_nearest_N_Å": [1.015, 1.016, 1.016, 1.017, 1.017]}}, "uniaxial_stress_along_[1 0 0]_unless_another_is_named": {"strain_%": [-1.0, 0.0, 1.0], "stress_GPa": [-2.19, 0.0, 2.19], "volume_change_per_unit_strain": 0.38, "band_gap_eV": [3.891, 3.854, 3.829], "rise_of_the_valence_top_beyond_its_mean_slope_meV": [-7, 0, -6], "charge_+1": {"direction": ["[0 1 0]", null, "[1 0 0]"], "change_in_formation_energy_meV": [-21, 0, -72], "the_same_at_the_conduction_band_meV": [17, 0, -96], "mean_distance_from_N_to_its_3_nearest_Ge_Å": [1.912, 1.914, 1.916], "mean_distance_from_H_to_its_1_nearest_O_Å": [0.985, 0.982, 0.984]}, "charge_0": {"direction": ["[0 1 0]", null, "[1 0 0]"], "change_in_formation_energy_meV": [-15, 0, -53], "mean_distance_from_N_to_its_1_nearest_H_Å": [1.017, 1.016, 1.017], "mean_distance_from_H_to_its_1_nearest_N_Å": [1.017, 1.016, 1.017]}}}, "run_times": ["HSE06 relaxation and search for lower states of the perfect supercell, in the DFT code (144 atoms): 21 s on one H200.", "HSE06 relaxation and search for lower states, in the DFT code, 2 runs (145 atoms): 515 to 1,537 s each on 16 vCPUs (AMD EPYC, Intel Xeon).", "HSE06 relaxations and searches for lower states under strain of the perfect supercell, in the DFT code, 3 runs (144 atoms): 35 to 42 s each on one H200.", "HSE06 relaxations and searches for lower states under strain of the perfect supercell, in the DFT code (144 atoms): 75 s on one H100.", "HSE06 relaxations and searches for lower states under strain, in the DFT code, 2 runs (145 atoms): 6,045 to 8,411 s each on 16 vCPUs (Intel Xeon).", "DD-r²SCAN relaxation and search for lower states of the perfect supercell, in the DFT code (144 atoms): 28 s on one H200.", "DD-r²SCAN relaxation and search for lower states, in the DFT code, 2 runs (145 atoms): 735 to 1,513 s each on 16 vCPUs (AMD EPYC 9R45, Intel Xeon).", "r²SCAN relaxation and search for lower states of the perfect supercell, in the DFT code (144 atoms): 155 s on 8 vCPUs (Intel Xeon).", "r²SCAN relaxation and search for lower states, in the DFT code, 2 runs (145 atoms): 84 to 156 s each on 8 vCPUs (AMD EPYC)."]}